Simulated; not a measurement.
{"formula": "Cs2RbGdF6", "space_group": "P2_1/c", "property": "magnetic ground state among collinear orders", "method": {"name": "r²SCAN", "program": "dft", "known_error": "On compounds whose moments are Gd's in our tests, it told rightly whether a magnet has a net moment or is an antiferromagnet in 74 of 88, and gave a net moment to 14 of the 68 antiferromagnets. Its competing phases and elements may have used any of our builds. Put on one zero, their energies agreed within 0.13 meV per atom in nine of ten, but about one magnetic run in fifty ended in another state."}, "notes": ["The moments are spins alone, and a site's is that within a sphere whose radius is about 0.4 of its atom's shortest bond.", "This is the lowest state found from eight collinear starts.", "The gap of a halide in r²SCAN is typically 25 to 35% too narrow, by our tests."], "caution": "Some of these results are doubtful; see the notes after them.", "values": {"magnetic_order": "ferromagnetic", "kind_of_order_is_decided_in_this_method": false, "net_moment_μB_per_formula_unit": 7.0, "magnetisation_T": 0.36, "site_moments_μB": {"Gd": 6.84}}, "structure": {"cell": {"a": 6.833, "b": 6.906, "c": 11.824, "beta": 125.2}, "sites": [["Cs", "4e", 0.2583, 0.0336, 0.7495], ["Rb", "2a", 0, 0, 0], ["Gd", "2d", 0.5, 0, 0.5], ["F", "4e", 0.2009, 0.0282, 0.2777], ["F", "4e", 0.2791, 0.6895, 0.0365], ["F", "4e", 0.3605, 0.2433, 0.0461]], "relaxed_in": "r²SCAN", "starting_structure": "a guess, made by putting other elements into another crystal's structure, and relaxing or resizing it with learned potentials"}, "ground_state": {"method": "r²SCAN", "program": "dft", "energy_above_hull_meV_per_atom": 0}, "notes_on_the_results": {"notes": ["The lowest orders that were compared lie within 1 meV per magnetic atom of each other, so in this method the crystal would order only below about 10 K, if at all, unless other pairs of spins couple more strongly.", "Learned potentials relaxed some other structures of this formula and put them higher, and DFT didn't calculate them, so one may still be lower.", "The magnetic order is undecided, since the lowest states are too close to rank with confidence. One of them has opposed spins and no net moment, and the values are for another."]}}